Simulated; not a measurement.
{"series": "added HBr (4/3 for each (1×1) cell), on bare (-111) faces of the class: oxide", "what_changes": "the material, and with it the slab's cell and thickness", "about": "These values are gathered from the members' own records, and the series may have further members that aren't given here. A pair of members is compared in the methods that have both. The methods disagree on it if two put it in opposite orders, each by more than any stated margin, and it's otherwise too close to tell if one is within that margin. Signs are counted likewise. A percentage is null where the mean size is within the margin. Agreement between methods doesn't show that they're right.", "quantities": [{"quantity": "the mean energy of HBr(g) → HBr(surface, split or whole), in eV", "methods_and_checks": ["r²SCAN+rVV10, on the lowest structures that a search on learned potentials and DFT's relaxations found. A mean or a change counts from the starting surface. RPBE, rev-vdW-DF2 and HSE06 are single points on the r²SCAN+rVV10 structures and lattice, and of those only rev-vdW-DF2 has dispersion. The cell keeps the untreated lattice, so a modified layer can be strained. Energies have no zero-point, thermal or spin–orbit terms, and none is a barrier. These values haven't been checked against measurements."], "members": [{"member": "bare monoclinic HfO₂(-111), at 3.1 per nm²", "note": "Back bonds broken in the cell: 2. Added atoms that lie beneath a neighbour, other than H on N, O or a halogen: 0. Still whole: 0 of the 4 HBr. New bonds among the surface's own atoms: 1 Hf–O. Formed, and still on the surface: 1 H₂O (1 bonded to an atom of the surface).", "r²SCAN+rVV10": -2.09, "RPBE": -1.11, "rev-vdW-DF2": -1.8, "HSE06": -1.71}, {"member": "bare monoclinic ZrO₂(-111), at 3.0 per nm²", "note": "Back bonds broken in the cell: 2. Added atoms that lie beneath a neighbour, other than H on N, O or a halogen: 0. Still whole: 0 of the 4 HBr. New bonds among the surface's own atoms: 1 Zr–O. A structure with no broken back bond, and no added atom beneath a neighbour, is within 0.01 eV for each added atom, which is too near to rank. Formed, and still on the surface: 1 H₂O (1 bonded to an atom of the surface).", "r²SCAN+rVV10": -2.05, "RPBE": -1.08, "rev-vdW-DF2": -1.77, "HSE06": -1.68}], "agreement": {"margin": 0.03, "all methods": {"on_each_member's_sign": {"agree": 2, "disagree": 0}, "on_each_pair's_order": {"agree": 0, "disagree": 0, "too_close_to_tell": 1}}, "RPBE against r²SCAN+rVV10": {"on_each_member's_sign": {"agree": 2, "disagree": 0}, "on_each_pair's_order": {"agree": 0, "disagree": 0, "too_close_to_tell": 1}, "mean_difference": 0.975, "mean_absolute_difference_as_percent_of_the_mean_size": 47.1, "mean_absolute_difference_in_changes_between_members_as_percent_of_their_mean_size": 25.0}, "rev-vdW-DF2 against r²SCAN+rVV10": {"on_each_member's_sign": {"agree": 2, "disagree": 0}, "on_each_pair's_order": {"agree": 0, "disagree": 0, "too_close_to_tell": 1}, "mean_difference": 0.285, "mean_absolute_difference_as_percent_of_the_mean_size": 13.8, "mean_absolute_difference_in_changes_between_members_as_percent_of_their_mean_size": 25.0}, "HSE06 against r²SCAN+rVV10": {"on_each_member's_sign": {"agree": 2, "disagree": 0}, "on_each_pair's_order": {"agree": 0, "disagree": 0, "too_close_to_tell": 1}, "mean_difference": 0.375, "mean_absolute_difference_as_percent_of_the_mean_size": 18.1, "mean_absolute_difference_in_changes_between_members_as_percent_of_their_mean_size": 25.0}}}, {"quantity": "the rise of the vacuum level over the slab's inside, in eV", "methods_and_checks": ["r²SCAN+rVV10, on the lowest structures that a search on learned potentials and DFT's relaxations found. A mean or a change counts from the starting surface. RPBE, rev-vdW-DF2 and HSE06 are single points on the r²SCAN+rVV10 structures and lattice, and of those only rev-vdW-DF2 has dispersion. The cell keeps the untreated lattice, so a modified layer can be strained. Energies have no zero-point, thermal or spin–orbit terms, and none is a barrier. These values haven't been checked against measurements. A rebuilt layer's shift of levels depends on the structure that its search ended in, which all the methods share. In 76 such layers a second search moved it by a mean 22% (0.24 eV) in r²SCAN+rVV10, and by up to 2 eV, with a change of sign. It moved 78 plain overlayers' shifts by a mean 4%, and seven of those by 0.05 to 0.5 eV."], "members": [{"member": "bare monoclinic HfO₂(-111), at 3.1 per nm²", "r²SCAN+rVV10": 0.43, "RPBE": 0.48, "rev-vdW-DF2": 0.37, "HSE06": 0.45}, {"member": "bare monoclinic ZrO₂(-111), at 3.0 per nm²", "r²SCAN+rVV10": 0.52, "RPBE": 0.55, "rev-vdW-DF2": 0.44, "HSE06": 0.52}], "agreement": {"margin": 0.03, "all methods": {"on_each_member's_sign": {"agree": 2, "disagree": 0}, "on_each_pair's_order": {"agree": 1, "disagree": 0}}, "RPBE against r²SCAN+rVV10": {"on_each_member's_sign": {"agree": 2, "disagree": 0}, "on_each_pair's_order": {"agree": 1, "disagree": 0}, "mean_difference": 0.04, "mean_absolute_difference_as_percent_of_the_mean_size": 8.4, "mean_absolute_difference_in_changes_between_members_as_percent_of_their_mean_size": 22.2}, "rev-vdW-DF2 against r²SCAN+rVV10": {"on_each_member's_sign": {"agree": 2, "disagree": 0}, "on_each_pair's_order": {"agree": 1, "disagree": 0}, "mean_difference": -0.07, "mean_absolute_difference_as_percent_of_the_mean_size": 14.7, "mean_absolute_difference_in_changes_between_members_as_percent_of_their_mean_size": 22.2}, "HSE06 against r²SCAN+rVV10": {"on_each_member's_sign": {"agree": 2, "disagree": 0}, "on_each_pair's_order": {"agree": 1, "disagree": 0}, "mean_difference": 0.01, "mean_absolute_difference_as_percent_of_the_mean_size": 2.1, "mean_absolute_difference_in_changes_between_members_as_percent_of_their_mean_size": 22.2}}}]}